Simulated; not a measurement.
{"reaction": "Al(CH3)2Cl + SiH4 → Al(SiH3)(CH3)2 + HCl", "what": "Silylation in the gas: the SiH3 of SiH4 takes the place of Cl on Al, and that leaves with its H.", "about": "One reaction of two uncharged molecules in the gas. The first is a precursor for atomic layer or chemical vapour deposition, a fragment of one or the product of its earlier exchanges, and the other a co-reactant, etchant, by-product or radical that it may meet. Such reactions run where doses overlap, and are only analogues of those on a surface. The reaction was listed by rule, so the same pair may react faster in another way, and its molecules may never have been made. Each is taken as a monomer, though some, such as BH3 and many of Al's, dimerise. Formulas show which atoms are joined, and no multiple bonds.", "method": {"program": "PySCF 2.15.1, in Gaussian basis sets with density fitting. Elements beyond Kr have scalar-relativistic core potentials, and lighter ones no relativity.", "search": "The learned potential OrbMol-v2 searched each molecule's shapes, conformers and spins. It sought the path from random guesses with the bonds half made, and by drawing the free molecules together, and followed each saddle down on both sides. Isomers of one complex are taken to interconvert freely.", "structures": "The lowest few forms of each molecule and the lowest path's saddles were relaxed in ωB97X-D3(BJ), in def2-TZVP with def2-SVP on C and H. So were that path's intermediates, and the reactants' complex and the deepest one where the potential binds them by over 34 kJ/mol, in one whole spin. That functional also gave the harmonic vibrations (by finite differences), the dipoles, the Mayer bond orders and the Hirshfeld charges, whose free atoms are spherical, spin-restricted Hartree–Fock ones.", "energies": "Single points on those structures in def2-TZVPD, with no counterpoise correction. ωB97M-V is the main method, and each molecule has the spin that is lowest in it. Open shells are unrestricted, and so is a singlet saddle, pair's complex or molecule with a partly filled d shell, where ωB97X-D3(BJ) finds that lower. Those states were tested for stability only in that functional, from which the others start. The d⁰ molecules of Cr, Ru and Os were tested too, unless a doubt says otherwise, but are taken as open shells only where all four functionals prefer that by 8 kJ/mol or more, since exact exchange favours it. Other singlet molecules are restricted and untested. r²SCAN has no exact exchange, and usually puts barriers too low. Spin–orbit coupling is left out, but for the levels of free O, OH and halogen atoms, which are from separate first-order PBE0 runs in our DFT code.", "CCSD(T)": "On restricted Hartree–Fock orbitals with a frozen core, in def2-TZVPP, plus MP2's change on going to def2-QZVPP. It isn't extrapolated to a complete basis. Transition metals' outer s and p shells, and the d shells of Ga to Br and In to I, are correlated in these valence bases with no counterpoise correction, which overbinds their saddles and complexes (by up to 26 kJ/mol, or 39%, in a few tests in MP2).", "thermal_terms": "Ideal gases at 1 bar, of rigid rotors with unscaled harmonic vibrations, each in one conformer. The entropy of modes under about 100 cm⁻¹ is damped by Grimme's formula. All the methods share these terms.", "rates": "Transition-state theory from the free reactants over each saddle, with Eckart's tunnelling. That is in series with their meeting, as hard spheres 5 Å across, and with the products' parting, by detailed balance with such a meeting (or for a single product, with its falling apart at kT/h). They're forward rates, in the limit of high pressure, with any complex in a steady state. An error of 10 kJ/mol changes one eightfold at 300 °C. The shared entropies' error can be tenfold too, and isn't in the spread."}, "known_errors": ["Against measurements on small molecules, ωB97M-V missed three of our five marks. Its reaction enthalpies are off by 7 kJ/mol on average (8%) in 27 cases with no transition metal, which passed, and by 20 (24%) in 14 with one, which missed. Its 16 rates of abstraction are off threefold on average, which passed. Its 12 other rates are off twentyfold, and their changes between like cases by 106%, which missed. The worst are its only two of transition metals: Ti(NMe2)4 with NH3 is ten million times too slow, for no known reason, and Fe(CO)4 with H2, which changes spin, 20,000 times too fast. Its 20 activation energies are off by 7 kJ/mol (42%), which missed. In that order CCSD(T), which lacks that Ti case, is off by 6%, 16%, elevenfold, eightfold and 21%. Four more cases have no calculated rate. Nearly all the rates are of silanes and germanes, and none is of Mo, W, Ru, Rh or Ir, nor of an exchange between centres, a silylation, an addition to an oxo or a transfer of O.", "In 47 random cases with a rate, most of them small, a separate search from other random starts gave one over ten times higher in 1 (2%), by 300,000 times, and over ten times lower in 2.", "DFT refines only the potential's lowest saddle for a stage, unless that fails. "], "molecules": {"Al(CH3)2Cl": {"spin": "singlet", "reacting_bonds": ["Al–Cl 2.11 Å, order 1.14"], "charges_e": ["Al +0.58"], "dipole_D": 2.18, "symmetry_number": 2}, "SiH4": {"spin": "singlet", "reacting_bonds": ["H–Si 1.48 Å, order 0.96"], "dipole_D": 0.0, "symmetry_number": 12}, "Al(SiH3)(CH3)2": {"spin": "singlet", "reacting_bonds": ["Al–Si 2.45 Å, order 0.90"], "charges_e": ["Al +0.51"], "dipole_D": 1.45, "symmetry_number": 2}, "HCl": {"spin": "singlet", "reacting_bonds": ["H–Cl 1.28 Å, order 0.99"], "dipole_D": 1.26, "symmetry_number": 1}}, "reaction_enthalpy_at_298_K_kJ_mol": {"ωB97M-V": 177.3, "PW6B95-D3(BJ)": 169.9, "PBE0-D3(BJ)": 160.3, "r²SCAN-D4": 172.1, "CCSD(T)": 171.3, "range": "17.0 kJ/mol, 10% of their mean size", "signs": "agree"}, "of_which_zero_point_kJ_mol": -5.4, "reaction_entropy_at_298_K_J_mol_K": 18.1, "ωB97M-V_reaction_free_energy_at_1_bar_kJ_mol": {"100 °C": 170.8, "200 °C": 169.3, "300 °C": 167.6, "400 °C": 165.9}, "paths": [{"whole_spin": "singlet", "tries": 192, "path": "The lowest found. A lower one may exist.", "stages": [{"saddle_between": "the reactants' complex and the products' complex, by descents on the potential, whose saddle is like this one", "imaginary_mode_cm-1": "470i", "enthalpy_over_the_free_reactants_at_298_K_kJ_mol": {"ωB97M-V": 173.4, "PW6B95-D3(BJ)": 158.7, "PBE0-D3(BJ)": 141.1, "r²SCAN-D4": 145.0, "CCSD(T)": 174.6, "range": "33.5 kJ/mol, 21% of their mean size", "signs": "agree"}, "of_which_zero_point_kJ_mol": -3.2, "entropy_at_298_K_J_mol_K": -134.9, "parting": ["Al–Cl 2.48 Å, order 0.46", "H–Si 2.12 Å, order 0.20"], "forming": ["Al–Si 2.53 Å, order 0.66", "H–Cl 1.42 Å, order 0.62"], "charge_on_the_first_reactants_atoms_e": 0.02, "structure_Å": "Al 0.00 0.00 0.00; C 1.75 0.79 0.31; H 1.92 1.01 1.38; H 1.86 1.73 -0.25; H 2.56 0.11 -0.02; C -0.87 -0.34 -1.71; H -1.92 -0.64 -1.59; H -0.35 -1.14 -2.27; H -0.85 0.57 -2.34; Cl -1.57 1.50 1.20; Si -0.52 -1.82 1.68; H 0.40 -2.81 1.05; H -1.24 0.16 1.52; H -0.07 -1.66 3.10; H -1.87 -2.44 1.70"}], "lowest_complexes_found": [{"what": "the products' complex", "enthalpy_over_the_free_reactants_at_298_K_kJ_mol": {"ωB97M-V": 150.3, "PW6B95-D3(BJ)": 142.6, "PBE0-D3(BJ)": 131.2, "r²SCAN-D4": 144.2, "range": "19.1 kJ/mol, 13% of their mean size", "signs": "agree"}, "entropy_at_298_K_J_mol_K": -110.3, "parting": ["Al–Cl 2.66 Å, order 0.28", "H–Si 2.82 Å, order 0.02"], "forming": ["Al–Si 2.46 Å, order 0.84", "H–Cl 1.29 Å, order 0.92"], "charge_on_the_first_reactants_atoms_e": 0.03}]}], "rates": {"°C": [100, 200, 300, 400], "log10_rate_constant_cm3_per_molecule_and_s": {"ωB97M-V": [-37.8, -32.4, -28.9, -26.4], "PW6B95-D3(BJ)": [-35.7, -30.8, -27.6, -25.3], "PBE0-D3(BJ)": [-33.2, -28.9, -26.0, -23.9], "r²SCAN-D4": [-33.8, -29.3, -26.3, -24.2], "CCSD(T)": [-37.9, -32.5, -29.0, -26.5], "range": [4.7, 3.6, 3.0, 2.6]}, "ωB97M-V_log10_chance_per_collision": [-28.4, -23.1, -19.7, -17.2], "ωB97M-V_limited_at_300_°C_by": "a saddle", "ωB97M-V_tunnelling_factor_at_the_highest_saddle": [0.96, 0.96, 0.96, 0.96]}, "run_times": ["search over shapes, conformers and spins, with the learned potential OrbMol-v2, 4 runs (2 to 13 atoms): 10 to 30 s each on 4 vCPUs (AMD EPYC, Intel Xeon).", "ωB97X-D3(BJ) relaxations and vibrations, and single points in four functionals, in PySCF, 4 runs (2 to 13 atoms): 8 to 394 s each on 4 vCPUs (AMD EPYC).", "search for a reaction's path, with the learned potential OrbMol-v2, 2 runs (15 atoms): 254 to 532 s each on 16 vCPUs (AMD EPYC, Intel Xeon).", "ωB97X-D3(BJ) saddle search and vibrations, and single points in four functionals, in PySCF (15 atoms): 417 s on 8 vCPUs (AMD EPYC).", "ωB97X-D3(BJ) relaxation of a complex, its vibrations, and single points in four functionals, in PySCF (15 atoms): 418 s on 8 vCPUs (AMD EPYC).", "CCSD(T) in a triple-zeta basis, and MP2 in that and a quadruple-zeta one, in PySCF (15 atoms): 759 s on 16 vCPUs (AMD EPYC).", "CCSD(T) in a triple-zeta basis, and MP2 in that and a quadruple-zeta one, in PySCF, 2 runs (10 to 13 atoms): 167 to 442 s each on 8 vCPUs (AMD EPYC).", "CCSD(T) in a triple-zeta basis, and MP2 in that and a quadruple-zeta one, in PySCF, 2 runs (2 to 5 atoms): 4 to 38 s each on 4 vCPUs (AMD EPYC)."]}